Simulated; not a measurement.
{"formula": "Fr2NaAcBr6", "space_group": "Fm-3m", "property": "orbital make-up of the electronic states", "method": {"name": "r²SCAN+rVV10, with Löwdin's projections of the states", "program": "our DFT code", "known_error": "In our tests on 61 crystals, our DFT code and VASP agreed within 0.05 eV on a centre and 1 point on a share nine times in ten, but another choice of orbitals often changes a share by 10 to 60% of itself, and typically moves a centre by 0.1 eV, or by 0.3 for an early metal's d and 0.7 for a metal's p."}, "notes": ["Our DFT code projects the states on free atoms' orbitals, made orthogonal by Löwdin's method, and our own script averages over energy, so counts and shares are approximate.", "A shell's centre is the mean energy of the middle 80% of its filled states, over all its element's atoms, and its marks are the means around their 10% and 90% points. Its count includes its share of the bonds, so a formally empty shell has one too.", "Energies are from the valence-band top, and states are counted down to −12 eV, or −17 for Ac 6d and Br 4p. A shell may have gaps between its marks, so its centre is a mean and needn't be a level. Weight in a distant band can pull a mark far out, and the centre too.", "The shares of the highest filled and the lowest empty state are means over any states that are degenerate with them. Those within 0.3 eV can differ, since a flatter band nearby can outweigh that state.", "The d shell of Ac is wide enough to take in part of the neighbours' states, so its weight in the filled states can be too high.", "The f shell of Ac is empty in the free atom, so its count is mixed in from other states, and its weight in the filled states depends much on the projection.", "These states are calculated without spin–orbit coupling, which would split Br 4p.", "The remaining notes are on the crystal's structure and ground state.", "Nearly all the compounds of Fr from which the hull is built are copies of like elements' compounds, so a missing competing phase is likelier than usual.", "The gap of a halide in r²SCAN+rVV10 is typically 25 to 35% too narrow, by our tests."], "caution": "Some of these results are doubtful; see the notes after them.", "values": {"filled_shells": {"Ac 6d": {"electrons_per_atom": 1.7, "centre_eV": null, "lower_mark_eV": null, "upper_mark_eV": -0.8}, "Ac 5f": {"electrons_per_atom": 0.5, "centre_eV": -0.63, "lower_mark_eV": -1.7, "upper_mark_eV": -0.3}, "Br 4p": {"electrons_per_atom": 5.5, "centre_eV": -0.86, "lower_mark_eV": -1.8, "upper_mark_eV": -0.2}}, "shares_within_0.3_eV_of_the_valence_band_top_percent": {"Br 4p": 98, "Ac 5f": 1, "the rest": 1}, "shares_within_0.3_eV_of_the_conduction_band_bottom_percent": {"Br 4p": 2, "the rest": 98}, "shares_of_the_highest_filled_state_percent": {"Br 4p": 100}, "shares_of_the_lowest_empty_state_percent": {"the rest": 100}}, "structure": {"cell": {"a": 11.659}, "sites": [["Fr", "8c", 0.25, 0.25, 0.25], ["Na", "4a", 0, 0, 0], ["Ac", "4b", 0.5, 0.5, 0.5], ["Br", "24e", 0.2437, 0, 0]], "relaxed_in": "r²SCAN+rVV10", "starting_structure": "a guess, made by putting other elements into another crystal's structure, with its cell estimated from like compounds, by learned potentials and a fit to DFT's volumes"}, "ground_state": {"method": "r²SCAN+rVV10", "program": "our DFT code", "energy_above_hull_meV_per_atom": 33, "magnetic_order": "none"}, "notes_on_the_results": {"notes": ["Part of Ac 6d lies far down, among the s bands, which pull its lower mark down to −13.1 eV, and can pull its centre too, which comes out at −3.21 eV, so neither is given as a value.", "The rest of the states lies in shells that aren't named, such as most elements' outer s, or in no orbital, as between the atoms. At the conduction-band bottom it is so large that the named shells are a poor description. Most metals' empty p shells aren't projected on, so their neighbours' counts and shares take in part of that weight."]}, "run_times": {"this_property": ["Our DFT code, r²SCAN+rVV10 single point with density of states (10 atoms, 4×4×4 k-mesh, 9×9×9 k-mesh for the density of states): 12 s on 16 vCPUs (AMD EPYC)."]}}